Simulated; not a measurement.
{"subject": "Diffusion of Mo's own atoms along the Σ13 (510)[001] symmetric tilt boundary of Mo (bcc)", "series": ["Solutes and the host's own atoms diffusing along the Σ13 (510)[001] symmetric tilt boundary of Mo (bcc), in which the moving element changes", "Diffusion of the host's own atoms along grain boundaries of Mo (bcc), in which the boundary changes", "Diffusion of the host's own atoms along the Σ13 (510)[001] symmetric tilt boundary of metals, in which the host changes"], "method": "Plane-wave PAW r²SCAN, at a cutoff of 450 eV, with no spin–orbit coupling, zero-point energy, tunnelling or entropy. The periodic cell has 126 sites and one defect, 9.3 Å from its images. Its size is fixed, as are the atoms at its second boundary, 13.2 Å away. The perfect crystal's cell has 128 sites, and meshes that are about as dense. A learned potential proposed the defect's forms and the hops between them, some of several atoms at once, within about 4.5 Å of the boundary. An optimiser of ours then relaxed on r²SCAN's forces the forms that might be lowest, and the forms and saddles of the lowest routes, aiming at 0.03 eV/Å, on 6 k-points and with a Gaussian smearing of 0.25 eV. Those runs had no spin. For some lesser hop it found only a path that stays under the route's top, and no saddle. Hops in which atoms pass from site to site in a ring round the cell were left out. Each relaxed hop was traced from end to end, in steps that move no atom by more than about 1 Å, so a short one may have no points but its ends and its top. No frequencies were calculated. Each energy is a single point on 30 k-points, with a search for lower electronic states, extrapolated from a smearing of 0.15 eV. There the program solves a few k-points and interpolates to the rest, and the search's trials take a coarser mesh. The other methods are such single points on r²SCAN's deciding structures, on 30 k-points, scaled to their own volume of Mo: PBEsol (300 eV, lengths × 0.9932) and RPBE (300 eV, lengths × 1.008). Lengths, charges and moments are r²SCAN's. A route is a chain of hops that carries the defect on without end, at least partly along the named direction, and its migration barrier is its highest point over that defect's lowest form. An activation energy adds the cost of forming that defect, with the host's atoms taken from or given to the perfect crystal.", "known_errors": "In random cases without a gap, a second search, twice as hard and on another potential, changed the easiest direction's value by 0.03 eV on average (2% of the mean value), and by over 0.1 eV in 4 of 32, and the other direction's by 0.02 eV on average (1% of the mean value), and by over 0.1 eV in 3 of 32. In tests, mostly of metals' grain boundaries, a new search in a cell of about twice the area changed the easiest direction's value by 0.15 eV on average (8% of the mean value), and by over 0.1 eV in 7 of 12, and the other direction's by 0.13 eV on average (6% of the mean value), and by over 0.1 eV in 3 of 11. One ordered boundary or interface at 0 K isn't a real one, which is more disordered and has many routes.", "lab_check": "This sort missed its lab check, of activation energies in metals. Differences between guests in one metal were off by 0.41 eV, or 148% of their measured size. Differences between metals' self-diffusion were off by 0.50 eV, or 54% of their measured size. Most guests' measurements are of the triple product, which includes segregation, and were compared with the route's top over the guest in the perfect crystal. The median of three of our higher-energy boundaries stood for a polycrystal. Each was taken in its easiest direction, though a real polycrystal needs the harder ones too.", "clean_boundary": {"method": "r²SCAN", "crystal": "bcc", "sigma": 13, "disorientation_deg": 22.62, "energy_J_m2": 1.951, "excess_volume_A": 0.21, "work_of_separation_J_m2": 4.9, "roomiest_hole_radius_A": 2.31, "roomiest_hole_radius_in_the_bulk_A": 1.76, "repeat_in_coincidence_cells": 1, "found_by": "A search of 3,068 trials on interatomic potentials, ranked by the learned PET-MAD, varied the grains' slide, the boundary's number of atoms and its repeat, at the crystal's composition. r²SCAN relaxed the lowest candidates, and this is the lowest of those that ended soundly, or the simplest that ties with it."}, "doubts": ["Some of these results are doubtful; see the notes after them."], "in_the_perfect_crystal": [{"defect": "the Mo vacancy", "searched": {"PET-MAD": {"starts": 5, "forms": 1, "paths": 2}, "r²SCAN": {"forms": 1, "paths": 1}}, "forms": [{"form": "A", "emptiest_Mo_site_before_it_was_emptied": {"neighbours_A": {"Mo": [2.73, 2.73, 2.73, 2.73, 2.73, 2.73, 2.73, 2.73, 3.15, 3.15, 3.15, 3.15, 3.15, 3.15]}, "next_atom_beyond_those_A": 4.46, "Voronoi_volume_A3": 15.6}, "nearest_atom_to_that_site_now_A": 2.71, "over_the_lowest_form_eV": {"r²SCAN": 0.0}}], "formation_energy_eV": {"r²SCAN": 3.06, "PBEsol": 2.98, "RPBE": 2.76}, "main_hops": [{"hop": 1, "between_forms": ["A", "A"], "atoms_that_move_A": [["Mo", 2.7]], "Mo_at_the_top": {"neighbours_A": {"Mo": [2.65, 2.65, 2.66, 2.68, 2.68, 2.69]}, "next_atom_beyond_those_A": 3.27, "Voronoi_volume_A3": 19.3, "Bader_charge_e": 0.13}, "top_over_its_two_ends_eV": {"r²SCAN": [1.35, 1.35]}, "top_over_the_lowest_form_eV": {"r²SCAN": 1.35}}], "lowest_route_in_any_direction": {"hops_in_a_repeat": 1, "repeat_A": 2.74, "highest_hop": 1, "migration_barrier_eV": {"r²SCAN": 1.35, "PBEsol": 1.24, "RPBE": 1.19}}}, {"defect": "the Mo interstitial", "searched": {"PET-MAD": {"starts": 39, "forms": 3, "paths": 282}, "r²SCAN": {"forms": 3, "paths": 6, "further_tops_looked_at": 29}}, "forms": [{"form": "A", "Mo_atom_farthest_off_a_site": {"neighbours_A": {"Mo": [2.22, 2.28, 2.49, 2.63, 2.63, 2.77, 2.78]}, "next_atom_beyond_those_A": 3.04, "Voronoi_volume_A3": 13.9, "from_the_nearest_Mo_site_A": 1.11, "Bader_charge_e": -0.23}, "host_atoms_well_off_their_sites": 2, "over_the_lowest_form_eV": {"r²SCAN": 0.0}}, {"form": "B", "Mo_atom_farthest_off_a_site": {"neighbours_A": {"Mo": [2.22, 2.28, 2.49, 2.63, 2.63, 2.77, 2.77]}, "next_atom_beyond_those_A": 3.03, "Voronoi_volume_A3": 13.9, "from_the_nearest_Mo_site_A": 1.11, "Bader_charge_e": -0.23}, "host_atoms_well_off_their_sites": 2, "over_the_lowest_form_eV": {"r²SCAN": 0.0}}], "formation_energy_eV": {"r²SCAN": 7.97, "PBEsol": 7.82, "RPBE": 7.41}, "main_hops": [{"hop": 1, "between_forms": ["A", "B"], "atoms_that_move_A": [["Mo", 0.72]], "Mo_at_the_top": {"neighbours_A": {"Mo": [2.25, 2.25, 2.54, 2.54, 2.7, 2.7, 2.85, 2.86]}, "next_atom_beyond_those_A": 3.25, "Voronoi_volume_A3": 13.9, "Bader_charge_e": -0.26}, "top_over_its_two_ends_eV": {"r²SCAN": [0.07, 0.07]}, "top_over_the_lowest_form_eV": {"r²SCAN": 0.07}}], "lowest_route_in_any_direction": {"hops_in_a_repeat": 2, "repeat_A": 5.46, "highest_hop": 1, "migration_barrier_eV": {"r²SCAN": 0.07, "PBEsol": 0.05, "RPBE": 0.06}}}], "at_the_boundary": [{"defect": "the Mo vacancy", "searched": {"PET-MAD": {"starts": 40, "forms": 10, "paths": 42}, "r²SCAN": {"forms": 8, "paths": 4, "further_tops_looked_at": 6}}, "forms": [{"form": "A", "emptiest_Mo_site_before_it_was_emptied": {"height_A": 1.27, "neighbours_A": {"Mo": [2.54, 2.6, 2.6, 2.67, 2.67, 2.73, 2.73, 2.96, 3.15, 3.15, 3.22, 3.3]}, "next_atom_beyond_those_A": 4.05, "Voronoi_volume_A3": 16.1}, "nearest_atom_to_that_site_now_A": 2.16, "over_the_lowest_form_eV": {"r²SCAN": 0.0}}, {"form": "B", "emptiest_Mo_site_before_it_was_emptied": {"height_A": 0.0, "neighbours_A": {"Mo": [2.63, 2.63, 2.63, 2.63, 2.73, 2.73, 2.73, 2.73, 3.02, 3.02, 3.15, 3.15, 3.15]}, "next_atom_beyond_those_A": 4.29, "Voronoi_volume_A3": 15.0}, "nearest_atom_to_that_site_now_A": 2.43, "over_the_lowest_form_eV": {"r²SCAN": 1.04}}, {"form": "C", "emptiest_Mo_site_before_it_was_emptied": {"height_A": 2.19, "neighbours_A": {"Mo": [2.6, 2.6, 2.69, 2.69, 2.84, 2.84, 2.95, 2.95, 3.04, 3.15, 3.15, 3.19, 3.26]}, "next_atom_beyond_those_A": 4.23, "Voronoi_volume_A3": 16.5}, "nearest_atom_to_that_site_now_A": 2.3, "over_the_lowest_form_eV": {"r²SCAN": 1.15}}, {"form": "D", "emptiest_Mo_site_before_it_was_emptied": {"height_A": 2.98, "neighbours_A": {"Mo": [2.67, 2.67, 2.67, 2.67, 2.73, 2.73, 2.81, 2.81, 3.02, 3.08, 3.12, 3.15, 3.15, 3.26]}, "next_atom_beyond_those_A": 4.37, "Voronoi_volume_A3": 15.4}, "nearest_atom_to_that_site_now_A": 2.49, "over_the_lowest_form_eV": {"r²SCAN": 1.38}}, {"form": "E", "emptiest_Mo_site_before_it_was_emptied": {"height_A": 4.17, "neighbours_A": {"Mo": [2.68, 2.68, 2.72, 2.72, 2.73, 2.73, 2.84, 2.84, 2.96, 3.09, 3.15, 3.15, 3.15, 3.17]}, "next_atom_beyond_those_A": 4.32, "Voronoi_volume_A3": 15.6}, "nearest_atom_to_that_site_now_A": 2.65, "over_the_lowest_form_eV": {"r²SCAN": 1.61}}, {"form": "F", "emptiest_Mo_site_before_it_was_emptied": {"height_A": 3.46, "neighbours_A": {"Mo": [2.69, 2.69, 2.71, 2.71, 2.74, 2.74, 2.75, 2.75]}, "next_atom_beyond_those_A": 3.12, "Voronoi_volume_A3": 15.7}, "nearest_atom_to_that_site_now_A": 2.65, "over_the_lowest_form_eV": {"r²SCAN": 1.66}}, {"form": "G", "emptiest_Mo_site_before_it_was_emptied": {"height_A": 1.61, "neighbours_A": {"Mo": [2.63, 2.63, 2.71, 2.71, 2.81, 2.81, 2.87, 2.87, 3.04, 3.15, 3.15, 3.2, 3.21, 3.22]}, "next_atom_beyond_those_A": 4.3, "Voronoi_volume_A3": 16.0}, "nearest_atom_to_that_site_now_A": 2.52, "over_the_lowest_form_eV": {"r²SCAN": 1.7}}, {"form": "H", "emptiest_Mo_site_before_it_was_emptied": {"height_A": 4.74, "neighbours_A": {"Mo": [2.67, 2.67, 2.72, 2.72, 2.74, 2.74, 2.75, 2.75, 3.13, 3.15, 3.15, 3.17, 3.18, 3.2]}, "next_atom_beyond_those_A": 4.31, "Voronoi_volume_A3": 15.6}, "nearest_atom_to_that_site_now_A": 2.62, "over_the_lowest_form_eV": {"r²SCAN": 1.91}}], "formation_energy_eV": {"r²SCAN": 1.25, "PBEsol": 1.27, "RPBE": 1.16}, "main_hops": [{"hop": 1, "between_forms": ["A", "C"], "atoms_that_move_A": [["Mo", 2.19]], "Mo_at_the_top": {"height_A": 1.36, "neighbours_A": {"Mo": [2.53, 2.55, 2.7, 2.8, 2.8, 2.82, 2.85, 2.97]}, "next_atom_beyond_those_A": 3.23, "Voronoi_volume_A3": 18.5, "Bader_charge_e": -0.01}, "top": "Its higher end, as no barrier was found between the two.", "top_over_its_two_ends_eV": {"r²SCAN": [1.15, 0.0]}, "top_over_the_lowest_form_eV": {"r²SCAN": 1.15}}, {"hop": 2, "between_forms": ["A", "B"], "atoms_that_move_A": [["Mo", 2.38]], "Mo_at_the_top": {"height_A": 0.71, "neighbours_A": {"Mo": [2.41, 2.47, 2.68, 2.8, 2.81, 2.86, 3.04]}, "next_atom_beyond_those_A": 3.2, "Voronoi_volume_A3": 18.2, "Bader_charge_e": 0.08}, "top_over_its_two_ends_eV": {"r²SCAN": [1.56, 0.52]}, "top_over_the_lowest_form_eV": {"r²SCAN": 1.56}}, {"hop": 3, "between_forms": ["B", "G"], "atoms_that_move_A": [["Mo", 2.4]], "Mo_at_the_top": {"height_A": 0.46, "neighbours_A": {"Mo": [2.6, 2.62, 2.71, 2.76, 2.78, 2.81, 2.9, 3.18]}, "next_atom_beyond_those_A": 3.27, "Voronoi_volume_A3": 18.9, "Bader_charge_e": 0.1}, "top_over_its_two_ends_eV": {"r²SCAN": [1.1, 0.44]}, "top_over_the_lowest_form_eV": {"r²SCAN": 2.13}}, {"hop": 4, "between_forms": ["C", "G"], "atoms_that_move_A": [["Mo", 2.86]], "Mo_at_the_top": {"height_A": 1.6, "neighbours_A": {"Mo": [2.58, 2.58, 2.59, 2.62, 2.83]}, "next_atom_beyond_those_A": 3.21, "Voronoi_volume_A3": 20.0, "Bader_charge_e": 0.04}, "top_over_its_two_ends_eV": {"r²SCAN": [1.68, 1.14]}, "top_over_the_lowest_form_eV": {"r²SCAN": 2.83}}], "lowest_route_along_[001]": {"hops_in_a_repeat": 2, "repeat_A": {"[001]": 3.15, "[1-50]": 0.0}, "highest_hop": 1, "migration_barrier_eV": {"r²SCAN": 1.15, "PBEsol": 1.11, "RPBE": 1.03}}, "lowest_route_along_[1-50]": {"hops_in_a_repeat": 4, "repeat_A": {"[001]": 4.72, "[1-50]": 8.03}, "highest_hop": 4, "migration_barrier_eV": {"r²SCAN": 2.83, "PBEsol": 2.72, "RPBE": 2.55}}}, {"defect": "the Mo interstitial", "searched": {"PET-MAD": {"starts": 116, "forms": 6, "paths": 46}, "r²SCAN": {"forms": 5, "paths": 6, "further_tops_looked_at": 5}}, "forms": [{"form": "A", "Mo_atom_farthest_off_a_site": {"height_A": 0.01, "neighbours_A": {"Mo": [2.46, 2.47, 2.47, 2.47, 2.79, 2.8, 2.8, 2.8]}, "next_atom_beyond_those_A": 3.34, "Voronoi_volume_A3": 15.1, "from_the_nearest_Mo_site_A": 1.99, "Bader_charge_e": -0.27}, "host_atoms_well_off_their_sites": 1, "over_the_lowest_form_eV": {"r²SCAN": 0.0}}, {"form": "B", "Mo_atom_farthest_off_a_site": {"height_A": 0.23, "neighbours_A": {"Mo": [2.43, 2.53, 2.54, 2.58, 2.59, 2.67, 2.68, 2.71]}, "next_atom_beyond_those_A": 3.23, "Voronoi_volume_A3": 14.7, "from_the_nearest_Mo_site_A": 2.01, "Bader_charge_e": -0.33}, "host_atoms_well_off_their_sites": 1, "over_the_lowest_form_eV": {"r²SCAN": 0.29}}, {"form": "C", "Mo_atom_farthest_off_a_site": {"height_A": 0.44, "neighbours_A": {"Mo": [2.4, 2.45, 2.59, 2.59, 2.77, 2.8, 2.82, 2.93, 2.98, 3.03, 3.08]}, "next_atom_beyond_those_A": 3.53, "Voronoi_volume_A3": 14.8, "from_the_nearest_Mo_site_A": 1.75, "Bader_charge_e": -0.17}, "host_atoms_well_off_their_sites": 4, "over_the_lowest_form_eV": {"r²SCAN": 1.31}}, {"form": "D", "Mo_atom_farthest_off_a_site": {"height_A": 0.47, "neighbours_A": {"Mo": [2.4, 2.48, 2.58, 2.63, 2.77, 2.79, 2.85, 2.96, 2.98, 3.03]}, "next_atom_beyond_those_A": 3.13, "Voronoi_volume_A3": 15.1, "from_the_nearest_Mo_site_A": 1.71, "Bader_charge_e": -0.13}, "host_atoms_well_off_their_sites": 5, "over_the_lowest_form_eV": {"r²SCAN": 1.4}}, {"form": "E", "Mo_atom_farthest_off_a_site": {"height_A": 0.48, "neighbours_A": {"Mo": [2.47, 2.54, 2.58, 2.61, 2.68, 2.73, 2.75, 2.93]}, "next_atom_beyond_those_A": 3.21, "Voronoi_volume_A3": 15.8, "from_the_nearest_Mo_site_A": 1.74, "Bader_charge_e": -0.11}, "host_atoms_well_off_their_sites": 4, "over_the_lowest_form_eV": {"r²SCAN": 2.89}}], "formation_energy_eV": {"r²SCAN": 1.45, "PBEsol": 1.42, "RPBE": 1.34}, "main_hops": [{"hop": 1, "between_forms": ["B", "B"], "atoms_that_move_A": [["Mo", 0.76]], "Mo_at_the_top": {"height_A": 0.38, "neighbours_A": {"Mo": [2.53, 2.61, 2.72, 2.77, 2.91, 2.98, 3.03, 3.04, 3.06, 3.21]}, "next_atom_beyond_those_A": 3.31, "Voronoi_volume_A3": 17.9, "Bader_charge_e": 0.03}, "top": "Its higher end, as no barrier was found between the two.", "top_over_its_two_ends_eV": {"r²SCAN": [0.0, 0.0]}, "top_over_the_lowest_form_eV": {"r²SCAN": 0.29}}, {"hop": 2, "between_forms": ["B", "B"], "atoms_that_move_A": [["Mo", 2.27], ["Mo", 2.27]], "Mo_at_the_top": {"height_A": 0.2, "neighbours_A": {"Mo": [2.35, 2.4, 2.48, 2.66, 2.87, 2.88]}, "next_atom_beyond_those_A": 3.07, "Voronoi_volume_A3": 16.4, "Bader_charge_e": -0.14}, "top_over_its_two_ends_eV": {"r²SCAN": [0.18, 0.18]}, "top_over_the_lowest_form_eV": {"r²SCAN": 0.47}}, {"hop": 3, "between_forms": ["B", "A"], "atoms_that_move_A": [["Mo", 2.68], ["Mo", 2.53], ["Mo", 2.47], ["Mo", 2.36], ["Mo", 2.01]], "Mo_at_the_top": {"height_A": 2.15, "neighbours_A": {"Mo": [2.44, 2.52, 2.57, 2.62, 2.73, 2.79, 2.84, 2.99, 3.04, 3.1]}, "next_atom_beyond_those_A": 3.23, "Voronoi_volume_A3": 15.6, "Bader_charge_e": -0.02}, "top_over_its_two_ends_eV": {"r²SCAN": [2.08, 2.36]}, "top_over_the_lowest_form_eV": {"r²SCAN": 2.36}}], "lowest_route_along_[001]": {"hops_in_a_repeat": 2, "repeat_A": {"[001]": 3.15, "[1-50]": 0.0}, "highest_hop": 2, "migration_barrier_eV": {"r²SCAN": 0.47, "PBEsol": 0.49, "RPBE": 0.46}}, "lowest_route_along_[1-50]": {"hops_in_a_repeat": 2, "repeat_A": {"[001]": 7.88, "[1-50]": 8.03}, "highest_hop": 3, "migration_barrier_eV": {"r²SCAN": 2.36, "PBEsol": 2.22, "RPBE": 2.12}}}], "result": {"in the perfect crystal": {"carried_in_r²SCAN_by": "the Mo vacancy", "activation_energy_eV": {"r²SCAN": 4.42, "PBEsol": 4.22, "RPBE": 3.95}}, "along [001]": {"carried_in_r²SCAN_by": "the Mo interstitial", "activation_energy_eV": {"r²SCAN": 1.92, "PBEsol": 1.91, "RPBE": 1.8}}, "along [1-50]": {"carried_in_r²SCAN_by": "the Mo interstitial", "activation_energy_eV": {"r²SCAN": 3.81, "PBEsol": 3.64, "RPBE": 3.46}}, "easiest_direction_less_the_perfect_crystal_eV": {"r²SCAN": -2.5, "PBEsol": -2.31, "RPBE": -2.15}, "agreement": "The methods agree on the sign. In r²SCAN, PBEsol and RPBE the activation energy is lower along the boundary. They span 0.35 eV, or 14% of the largest.", "log10_rates": {"about": "The common logarithm of (kT/h) exp(−E/kT), per second, with that activation energy as E. The prefactor is assumed, and entropies and correlation are left out, so it may be off by a few powers of ten.", "at_100_C": {"easiest direction": {"r²SCAN": -13.0, "PBEsol": -12.9, "RPBE": -11.4, "spread": 1.6}, "perfect crystal": {"r²SCAN": -46.8, "PBEsol": -44.1, "RPBE": -40.5, "spread": 6.3}}, "at_400_C": {"easiest direction": {"r²SCAN": -1.2, "PBEsol": -1.2, "RPBE": -0.3, "spread": 0.9}, "perfect crystal": {"r²SCAN": -19.9, "PBEsol": -18.4, "RPBE": -16.4, "spread": 3.5}}}}, "structures": {"of": "the Mo interstitial, at the boundary, relaxed in r²SCAN", "cell_A": [[4.7262, 8.0329, 0.0], [-4.7262, 8.0329, 0.0], [0.0, 0.0, 26.3832]], "boundary_at_z_A": 13.19, "symbols": "Mo Mo Mo Mo Mo Mo Mo Mo Mo Mo Mo Mo Mo Mo Mo Mo Mo Mo Mo Mo Mo Mo Mo Mo Mo Mo Mo Mo Mo Mo Mo Mo Mo Mo Mo Mo Mo Mo Mo Mo Mo Mo Mo Mo Mo Mo Mo Mo Mo Mo Mo Mo Mo Mo Mo Mo Mo Mo Mo Mo Mo Mo Mo Mo Mo Mo Mo Mo Mo Mo Mo Mo Mo Mo Mo Mo Mo Mo Mo Mo Mo Mo Mo Mo Mo Mo Mo Mo Mo Mo Mo Mo Mo Mo Mo Mo Mo Mo Mo Mo Mo Mo Mo Mo Mo Mo Mo Mo Mo Mo Mo Mo Mo Mo Mo Mo Mo Mo Mo Mo Mo Mo Mo Mo Mo Mo Mo", "lowest_form_A": [[0.0, 6.82, 0.0], [1.58, 1.94, 0.0], [0.0, 3.78, 1.27], [0.0, 0.58, 1.61], [0.0, 0.58, 24.78], [0.0, 3.78, 25.11], [-1.58, 14.86, 0.0], [0.0, 9.97, 0.0], [-1.58, 11.81, 1.27], [-1.58, 8.61, 1.61], [-1.58, 8.61, 24.78], [-1.58, 11.81, 25.11], [1.58, 14.86, 0.0], [3.15, 9.97, 0.0], [1.58, 11.81, 1.27], [1.58, 8.61, 1.61], [1.58, 8.61, 24.78], [1.58, 11.81, 25.11], [1.58, 5.63, 2.16], [1.58, 2.46, 2.96], [-0.0, 7.41, 3.42], [-0.0, 4.35, 4.14], [-0.0, 1.22, 4.7], [1.57, 6.18, 5.28], [1.57, 3.09, 5.94], [1.57, 0.0, 6.54], [-0.01, 4.96, 7.16], [-0.01, 1.85, 7.78], [1.57, 6.81, 8.38], [1.55, 3.71, 8.93], [1.55, 0.62, 9.64], [-0.02, 5.6, 10.18], [-0.04, 2.42, 10.85], [1.6, 7.42, 11.5], [1.51, 4.28, 11.87], [0.96, 1.29, 13.16], [-0.01, 6.17, 13.19], [1.53, 4.28, 14.52], [1.61, 7.42, 14.88], [-0.02, 2.42, 15.53], [-0.01, 5.6, 16.2], [1.57, 0.62, 16.74], [1.57, 3.71, 17.46], [1.58, 6.81, 18.0], [0.0, 1.86, 18.61], [0.0, 4.96, 19.22], [1.58, 0.0, 19.84], [1.58, 3.09, 20.45], [1.58, 6.18, 21.1], [0.0, 1.22, 21.68], [0.0, 4.35, 22.24], [0.0, 7.41, 22.96], [1.58, 2.46, 23.43], [1.58, 5.63, 24.22], [-0.0, 13.66, 2.16], [0.0, 10.49, 2.96], [-1.58, 15.44, 3.42], [-1.58, 12.38, 4.14], [-1.58, 9.25, 4.7], [-0.0, 14.22, 5.28], [-0.0, 11.12, 5.93], [-0.0, 8.03, 6.54], [-1.58, 12.99, 7.15], [-1.58, 9.88, 7.76], [-0.0, 14.84, 8.38], [0.01, 11.74, 8.93], [0.01, 8.65, 9.64], [-1.58, 13.6, 10.17], [-1.59, 10.49, 10.73], [-0.03, 15.45, 11.5], [0.04, 12.31, 11.86], [-1.58, 10.46, 13.2], [-1.58, 14.08, 13.19], [0.06, 12.31, 14.52], [-0.02, 15.45, 14.88], [-1.56, 10.49, 15.66], [-1.57, 13.61, 16.22], [0.03, 8.65, 16.74], [0.02, 11.74, 17.45], [0.01, 14.84, 18.0], [-1.57, 9.88, 18.63], [-1.57, 12.99, 19.23], [0.01, 8.03, 19.84], [0.01, 11.12, 20.45], [0.01, 14.22, 21.1], [-1.57, 9.25, 21.69], [-1.57, 12.38, 22.24], [-1.57, 15.44, 22.96], [0.0, 10.49, 23.43], [0.0, 13.66, 24.22], [3.15, 13.66, 2.16], [3.15, 10.49, 2.96], [1.57, 15.44, 3.42], [1.57, 12.38, 4.14], [1.57, 9.26, 4.7], [3.15, 14.22, 5.29], [3.15, 11.12, 5.95], [3.15, 8.03, 6.54], [1.57, 12.99, 7.16], [1.57, 9.89, 7.78], [3.14, 14.85, 8.41], [3.14, 11.74, 8.97], [3.14, 8.64, 9.65], [1.58, 13.63, 10.19], [1.6, 10.45, 10.85], [3.15, 15.58, 11.56], [3.14, 12.31, 11.93], [3.15, 9.35, 13.19], [1.59, 14.2, 13.19], [3.16, 12.31, 14.46], [3.16, 15.58, 14.82], [1.62, 10.46, 15.53], [1.6, 13.63, 16.2], [3.16, 8.64, 16.73], [3.16, 11.74, 17.41], [3.16, 14.85, 17.98], [1.58, 9.89, 18.61], [1.58, 12.99, 19.22], [3.16, 8.03, 19.84], [3.16, 11.12, 20.44], [3.16, 14.22, 21.1], [1.58, 9.26, 21.68], [1.58, 12.38, 22.24], [1.58, 15.44, 22.96], [3.15, 10.49, 23.43], [3.15, 13.66, 24.22], [0.62, 9.33, 13.19]], "top_of_the_easiest_route_A": [[0.0, 6.82, 0.0], [1.58, 1.94, 0.0], [0.0, 3.78, 1.27], [0.0, 0.58, 1.61], [0.0, 0.58, 24.78], [0.0, 3.78, 25.11], [-1.58, 14.86, 0.0], [0.0, 9.97, 0.0], [-1.58, 11.81, 1.27], [-1.58, 8.61, 1.61], [-1.58, 8.61, 24.78], [-1.58, 11.81, 25.11], [1.58, 14.86, 0.0], [3.15, 9.97, 0.0], [1.58, 11.81, 1.27], [1.58, 8.61, 1.61], [1.58, 8.61, 24.78], [1.58, 11.81, 25.11], [1.59, 5.63, 2.17], [1.59, 2.46, 2.96], [0.02, 7.41, 3.42], [0.03, 4.35, 4.14], [0.03, 1.22, 4.7], [1.62, 6.18, 5.29], [1.62, 3.09, 5.94], [1.63, 0.0, 6.54], [0.06, 4.96, 7.16], [0.07, 1.86, 7.77], [1.63, 6.81, 8.39], [1.64, 3.71, 8.96], [1.64, 0.62, 9.66], [0.08, 5.59, 10.2], [0.09, 2.43, 10.84], [1.66, 7.49, 11.52], [1.7, 4.24, 11.94], [1.25, 1.34, 13.14], [-0.0, 6.17, 13.19], [1.47, 4.24, 14.45], [1.54, 7.49, 14.85], [-0.09, 2.43, 15.54], [-0.08, 5.58, 16.18], [1.48, 0.6, 16.77], [1.48, 3.73, 17.44], [1.51, 6.82, 17.98], [-0.07, 1.86, 18.61], [-0.06, 4.96, 19.23], [1.52, -0.0, 19.85], [1.53, 3.09, 20.45], [1.54, 6.18, 21.1], [-0.03, 1.22, 21.68], [-0.03, 4.35, 22.25], [-0.02, 7.41, 22.96], [1.56, 2.46, 23.43], [1.57, 5.63, 24.22], [0.01, 13.66, 2.16], [0.02, 10.49, 2.95], [-1.56, 15.44, 3.42], [-1.54, 12.39, 4.14], [-1.54, 9.26, 4.7], [0.04, 14.22, 5.28], [0.04, 11.12, 5.93], [0.05, 8.03, 6.54], [-1.52, 12.99, 7.16], [-1.52, 9.89, 7.77], [0.06, 14.84, 8.38], [0.07, 11.75, 8.93], [0.08, 8.65, 9.65], [-1.51, 13.62, 10.18], [-1.48, 10.45, 10.81], [0.04, 15.46, 11.5], [0.08, 12.32, 11.88], [1.16, 9.91, 13.0], [-1.57, 14.18, 13.2], [-0.08, 12.32, 14.5], [-0.04, 15.46, 14.89], [-1.75, 10.5, 15.72], [-1.67, 13.62, 16.2], [-0.08, 8.65, 16.73], [-0.07, 11.75, 17.46], [-0.06, 14.84, 18.0], [-1.64, 9.88, 18.65], [-1.63, 13.0, 19.23], [-0.05, 8.03, 19.84], [-0.04, 11.12, 20.45], [-0.04, 14.22, 21.1], [-1.61, 9.25, 21.69], [-1.61, 12.39, 22.25], [-1.59, 15.44, 22.96], [-0.02, 10.49, 23.43], [-0.01, 13.67, 24.22], [3.16, 13.66, 2.16], [3.17, 10.49, 2.95], [1.6, 15.44, 3.42], [1.61, 12.39, 4.14], [1.61, 9.25, 4.69], [3.19, 14.22, 5.29], [3.2, 11.13, 5.94], [3.2, 8.03, 6.54], [1.63, 13.0, 7.16], [1.64, 9.88, 7.73], [3.22, 14.85, 8.4], [3.24, 11.76, 8.94], [3.24, 8.63, 9.61], [1.66, 13.62, 10.18], [1.75, 10.5, 10.67], [3.19, 15.52, 11.53], [3.25, 12.27, 11.94], [3.49, 9.37, 13.24], [1.57, 14.18, 13.19], [3.02, 12.27, 14.45], [3.06, 15.52, 14.87], [1.48, 10.45, 15.58], [1.51, 13.61, 16.2], [3.09, 8.65, 16.73], [3.08, 11.74, 17.42], [3.09, 14.84, 18.0], [1.52, 9.88, 18.61], [1.52, 12.99, 19.23], [3.1, 8.04, 19.84], [3.1, 11.13, 20.44], [3.11, 14.22, 21.1], [1.54, 9.26, 21.68], [1.54, 12.38, 22.24], [1.56, 15.44, 22.96], [3.14, 10.49, 23.43], [3.14, 13.66, 24.22], [-1.15, 9.9, 13.39]]}, "notes_on_the_results": {"doubts": ["For the Mo interstitial, at the boundary: at its highest point along [1-50] the two sides have sheared by 0.5 Å, which one defect couldn't do to a wide boundary, so that barrier may depend on the cell's width.", "For the Mo interstitial, at the boundary: its highest hop along [1-50] moves 5 atoms at once, by 12.1 Å in all, in a cell only 9.3 Å wide, so its barrier may depend on that width."]}, "run_times": ["search for forms and paths on the learned potential PET-MAD, 3 runs (125 to 129 atoms): 23 to 1,020 s each on 16 vCPUs (AMD EPYC).", "r²SCAN relaxations of forms, paths and saddles in the DFT code, 55 runs (125 to 129 atoms): 190 to 15,523 s each on 8 vCPUs (AMD EPYC, AMD EPYC 9755, Intel Xeon).", "search for forms and paths on the learned potential PET-MAD, 28 runs (125 to 129 atoms): 2 to 1,625 s each on 8 vCPUs (AMD EPYC, Intel Xeon).", "r²SCAN single point, with a search for lower electronic states, in the DFT code, 13 runs (125 to 128 atoms): 265 to 2,975 s each on 16 vCPUs (AMD EPYC, AMD EPYC 9755, Intel Xeon, Intel Xeon 6975P-C).", "PBEsol stresses of the perfect crystal, for its lattice, in the DFT code (1 atoms): 5 s on 16 vCPUs (AMD EPYC).", "PBEsol single point, with a search for lower electronic states, in the DFT code, 9 runs (125 to 129 atoms): 20 to 34 s each on one H100.", "RPBE stresses of the perfect crystal, for its lattice, in the DFT code (1 atoms): 4 s on 16 vCPUs (AMD EPYC).", "RPBE single point, with a search for lower electronic states, in the DFT code, 10 runs (125 to 129 atoms): 17 to 27 s each on one H100.", "r²SCAN single point, with a search for lower electronic states, in the DFT code, 11 runs (127 to 129 atoms): 32 to 52 s each on one H100.", "r²SCAN single point, with a search for lower electronic states, in the DFT code, 2 runs (126 to 127 atoms): 33 to 46 s each on one H200.", "PBEsol single point, with a search for lower electronic states, in the DFT code, 3 runs (126 to 127 atoms): 20 to 26 s each on one H200.", "RPBE single point, with a search for lower electronic states, in the DFT code, 2 runs (126 to 127 atoms): 15 to 19 s each on one H200.", "r²SCAN relaxations of forms, paths and saddles in the DFT code, 2 runs (129 atoms): 15 to 31 s each on one H100.", "PBEsol single point, with a search for lower electronic states, in the DFT code (128 atoms): 143 s on 16 vCPUs (AMD EPYC).", "RPBE single point, with a search for lower electronic states, in the DFT code (128 atoms): 108 s on 16 vCPUs (AMD EPYC)."]}